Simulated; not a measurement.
{"material": "Pnma Sb₂S₃(100) on F-43m SiGe(110)", "family": "junctions of semiconductors and insulators", "design": {"substrate": "SiGe", "film": "Sb2S3", "fit": 1}, "method": "One abrupt interface between two stoichiometric slabs in vacuum, at 0 K, with the film strained to the substrate. Indices are on the axes of each space group's standard setting. Each crystal was relaxed beforehand in r²SCAN+rVV10 in VASP. The learned potential PET-MAD ranked its faces and endings, and with D3 chose the arrangement, and but for magnetic metals and some other magnets set the film's thinning and inner displacements and each slab's far face, which DFT holds as they are. r²SCAN+rVV10 in our DFT code (PAW, 480 eV, dipole correction) relaxed up to 6 Å on each side of the interface, and the same atoms of each slab alone, for up to three pairs of endings. The values are those of the pair with the highest work of separation less the cost of its two cuts, which is the potential's less what the bare slabs gain in DFT. Band edges are those of the unstrained bulk crystals in HSE06, plus any spin–orbit shift from r²SCAN in VASP, lined up by the atoms' potentials in each slab's middle, and followed to the interface along any field there.", "check_against_measurements": {"summary": "The valence offsets were compared with published measurements on 103 pairs, whatever face was measured, and the conduction offsets on 40, many of them derived from measured gaps. They were 0.91 and 0.93 eV off (root mean square). Half of the valence offsets were within 0.38 eV, but 19 missed by over 1 eV, and the worst by 3.9 eV. Sorted afterwards, those with a face that is said to be made neutral by a partly filled plane, or with a warning of a field, did no better than predicting no change, and those with a gap of over 6 eV were about 1.2 eV off. The work and the dipole are unchecked. About a fifth of the library was added after this comparison: most of its magnets, ordered alloys and semimetals, every crystal of over 24 atoms, and those with Pr, Nd or a noble gas.", "properties": {"valence offset": {"bar": "missed, with a mean error in a change of 0.92 eV, against a bar of 0.35 and 1.76 for predicting no change", "least_change_taken_as_resolved": "0.95 eV"}, "conduction offset": {"bar": "missed, with a mean error in a change of 0.70 eV, against a bar of 0.35 and 1.42 for predicting no change", "least_change_taken_as_resolved": "0.95 eV"}}}, "known_limit": "Our DFT code often warns that a k-mesh, which is shifted off Γ, lacks the crystal's symmetry. For 107 bulk crystals with that warning, the HSE06 gaps were within 0.1 eV of VASP's. Its effect on the slabs is untested.", "warnings": ["Nothing tests how far the two crystals would react in time, or whether this interface could be grown. Other faces, endings or oxygen contents can give very different values."], "caution": "Some of these results are doubtful; see the notes after them.", "substrate": {"formula": "SiGe", "space_group": "F-43m", "lattice_lengths_A": [5.53, 5.53, 5.53], "face": "(110)", "cells_in_the_ending": 1, "outer_planes_before_relaxing": "SiGe, SiGe at 2.0 Å", "on_the_relaxed_bare_face": "each element's outermost atom lies at a depth of 0.0 Å for Ge and 0.8 Å for Si", "hse06_gap_eV": 1.01, "r2scan_rvv10_gap_without_spin_orbit_coupling_eV": 0.72, "spin_orbit_coupling_included": true, "bare_ionisation_energy_eV": 5.11, "bare_electron_affinity_eV": 4.1}, "film": {"formula": "Sb2S3", "space_group": "Pnma", "lattice_lengths_A": [11.443, 3.839, 11.22], "face": "(100)", "cells_in_the_ending": 1, "outer_planes_before_relaxing": "S, SbS at 0.8 Å, SbS at 1.9 Å, SbS at 2.8 Å", "on_the_relaxed_bare_face": "each element's outermost atom lies at a depth of 0.0 Å for S and 0.7 Å for Sb", "note": "The lattice lengths are the unstrained crystal's, and the bare levels the strained film's.", "hse06_gap_eV": 1.78, "r2scan_rvv10_gap_without_spin_orbit_coupling_eV": 1.47, "spin_orbit_coupling_included": true, "bare_ionisation_energy_eV": 5.78, "bare_electron_affinity_eV": 4.0}, "fit": "1 cell of Sb₂S₃(100) on 2 of SiGe(110), with [010] along [1-10], in 43.3 Å² and 92 atoms; the film is strained by +1.9% and −1.4% in the plane and +0.1% along its normal", "values": {"valence_offset_eV": -1.28, "conduction_offset_eV": -0.5, "work_of_separation_J_per_m2": 0.98, "shortest_distance_across_A": 2.17, "interface_dipole_eV": -0.6, "alignment": "staggered (type II), with the lower conduction edge in Sb₂S₃ and the higher valence edge in SiGe"}, "standard_errors": {}, "definitions": {"valence_offset_eV": "The film's valence edge less the substrate's.", "conduction_offset_eV": "The film's conduction edge less the substrate's.", "work_of_separation_J_per_m2": "The energy to part the interface into two relaxed slabs, with the film still strained.", "shortest_distance_across_A": "The shortest distance between an atom of the substrate and one of the film.", "interface_dipole_eV": "How far joining raises the film's levels against the substrate's, from where a common vacuum level puts them."}, "search": ["the learned potential PET-MAD, with D3's dispersion, relaxed 32 placings, and has a work of separation of 0.97 J/m² for this one", "SiGe ends, before relaxing and in one cell of its face, in SiGe, SiGe at 2.0 Å", "Sb₂S₃ ends, before relaxing and in one cell of its face, in S, SbS at 0.8 Å, SbS at 1.9 Å, SbS at 2.8 Å", "the far face of SiGe, away from the interface, is capped with hydrogen, which the count of atoms includes"], "other_endings": [], "bonding": "shortest distance across 2.17 Å (S–Si, the film's atom first); contacts within 1.17 times their covalent radii and 0.7 Å of both atoms' shortest: S–Si 2.3 per nm² at 2.17 Å, S–Ge 2.3 per nm² at 2.28 Å, Sb–Si 2.3 per nm² at 2.65 Å", "structure": {"cell_A": [[3.911, 0.0, 0.0], [0.0, 11.061, 0.0], [0.0, 0.0, 60.48]], "symbols": "Ge Si Ge Si Ge Si Ge Si Ge Si Ge Si Ge Si Ge Si Ge Si Ge Si Ge Si Ge Si H H Ge Si Ge Si Ge Si Ge Si Ge Si Ge Si Ge Si Ge Si Ge Si Ge Si Ge Si Ge Si H H S Sb S S Sb Sb S S Sb S S Sb S S Sb Sb S S Sb S S Sb S S Sb Sb S S Sb S S Sb S S Sb Sb S S Sb S", "substrate_atoms": 52, "positions_from_the_learned_potential_A": [[1.96, 2.75, 8.45], [0.01, 1.4, 8.43], [0.01, 0.0, 10.37], [1.96, 4.15, 10.37], [1.96, 2.77, 12.32], [0.0, 1.38, 12.32], [0.0, 0.0, 14.28], [1.96, 4.15, 14.28], [1.96, 2.77, 16.23], [0.0, 1.38, 16.23], [0.0, 5.53, 18.19], [1.96, 4.15, 18.19], [1.96, 2.77, 20.14], [0.0, 1.38, 20.14], [0.0, 0.0, 22.1], [1.96, 4.15, 22.1], [1.96, 2.77, 24.05], [0.0, 1.38, 24.05], [3.91, 0.0, 26.01], [1.95, 4.12, 26.05], [1.95, 2.64, 27.98], [3.91, 1.28, 28.05], [0.0, 0.26, 30.24], [1.94, 4.08, 29.91], [1.96, 3.64, 7.19], [0.01, 0.52, 7.22], [1.96, 8.28, 8.45], [0.01, 6.93, 8.43], [0.01, 5.53, 10.37], [1.96, 9.68, 10.37], [1.96, 8.3, 12.32], [0.0, 6.91, 12.32], [0.0, 5.53, 14.28], [1.96, 9.68, 14.28], [1.96, 8.3, 16.23], [0.0, 6.91, 16.23], [0.0, 11.06, 18.19], [1.96, 9.68, 18.19], [1.96, 8.3, 20.14], [0.0, 6.91, 20.14], [0.0, 5.53, 22.1], [1.96, 9.68, 22.1], [1.96, 8.3, 24.05], [0.0, 6.91, 24.05], [0.0, 5.52, 25.98], [1.95, 9.69, 25.99], [1.95, 8.38, 28.0], [3.91, 7.0, 27.86], [3.9, 5.4, 29.59], [1.96, 9.92, 29.86], [1.96, 9.17, 7.19], [0.01, 6.05, 7.22], [1.84, 0.73, 53.29], [3.79, 2.35, 52.61], [3.79, 8.97, 52.51], [1.84, 4.23, 51.47], [1.84, 10.05, 51.32], [3.79, 6.34, 50.64], [3.8, 1.48, 50.34], [1.84, 7.67, 49.6], [1.83, 3.19, 49.24], [3.79, 4.93, 48.57], [1.84, 10.41, 47.57], [3.79, 8.7, 46.92], [3.79, 2.08, 46.65], [1.84, 6.94, 45.8], [1.84, 0.87, 45.54], [3.8, 4.71, 44.93], [3.79, 9.69, 44.67], [1.84, 3.49, 43.83], [1.83, 7.93, 43.54], [3.79, 6.23, 42.89], [1.84, 0.71, 41.85], [3.8, 2.41, 41.22], [3.8, 9.03, 40.93], [1.84, 4.17, 40.07], [1.84, 10.24, 39.82], [3.8, 6.4, 39.21], [3.8, 1.44, 38.95], [1.84, 7.63, 38.11], [1.85, 3.18, 37.82], [3.8, 4.89, 37.17], [2.04, 10.37, 36.1], [0.39, 8.52, 35.59], [0.03, 2.15, 35.05], [1.93, 6.57, 34.56], [1.96, 0.84, 34.06], [0.24, 4.97, 33.48], [0.1, 9.73, 33.32], [1.95, 3.52, 31.99], [2.01, 8.44, 32.05], [0.08, 6.61, 31.48]], "relaxed_positions_A": [[1.96, 2.75, 8.45], [0.01, 1.4, 8.43], [0.01, 0.0, 10.37], [1.96, 4.15, 10.37], [1.96, 2.77, 12.32], [0.0, 1.38, 12.32], [0.0, 0.0, 14.28], [1.96, 4.15, 14.28], [1.96, 2.77, 16.23], [0.0, 1.38, 16.23], [0.0, 5.53, 18.19], [1.96, 4.15, 18.19], [1.96, 2.77, 20.14], [0.0, 1.38, 20.14], [0.0, 0.0, 22.1], [1.96, 4.15, 22.1], [1.96, 2.77, 24.05], [0.0, 1.38, 24.05], [3.91, 0.01, 26.02], [1.95, 4.12, 26.05], [1.95, 2.64, 27.98], [3.91, 1.27, 28.08], [-0.01, 0.23, 30.26], [1.95, 4.1, 29.9], [1.96, 3.64, 7.19], [0.01, 0.52, 7.22], [1.96, 8.28, 8.45], [0.01, 6.93, 8.43], [0.01, 5.53, 10.37], [1.96, 9.68, 10.37], [1.96, 8.3, 12.32], [0.0, 6.91, 12.32], [0.0, 5.53, 14.28], [1.96, 9.68, 14.28], [1.96, 8.3, 16.23], [0.0, 6.91, 16.23], [0.0, 11.06, 18.19], [1.96, 9.68, 18.19], [1.96, 8.3, 20.14], [0.0, 6.91, 20.14], [0.0, 5.53, 22.1], [1.96, 9.68, 22.1], [1.96, 8.3, 24.05], [0.0, 6.91, 24.05], [-0.0, 5.51, 25.97], [1.95, 9.7, 25.99], [1.96, 8.38, 27.99], [3.91, 7.01, 27.83], [3.91, 5.41, 29.56], [1.95, 9.9, 29.85], [1.96, 9.17, 7.19], [0.01, 6.05, 7.22], [1.82, 0.71, 53.37], [3.78, 2.32, 52.7], [3.78, 8.95, 52.6], [1.82, 4.2, 51.56], [1.82, 10.02, 51.41], [3.78, 6.32, 50.73], [3.78, 1.45, 50.43], [1.82, 7.65, 49.69], [1.82, 3.16, 49.33], [3.78, 4.91, 48.66], [1.83, 10.38, 47.66], [3.78, 8.68, 47.01], [3.78, 2.06, 46.73], [1.83, 6.92, 45.89], [1.82, 0.84, 45.63], [3.78, 4.68, 45.02], [3.78, 9.66, 44.75], [1.83, 3.46, 43.92], [1.82, 7.91, 43.63], [3.78, 6.2, 42.98], [1.83, 0.68, 41.94], [3.79, 2.39, 41.3], [3.79, 9.01, 41.01], [1.83, 4.14, 40.16], [1.83, 10.22, 39.9], [3.78, 6.37, 39.3], [3.79, 1.41, 39.04], [1.83, 7.6, 38.2], [1.83, 3.15, 37.9], [3.79, 4.86, 37.26], [2.05, 10.37, 36.12], [0.37, 8.57, 35.54], [0.05, 2.16, 35.15], [1.91, 6.52, 34.64], [1.98, 0.88, 34.09], [0.23, 5.01, 33.46], [0.12, 9.82, 33.31], [1.94, 3.56, 32.0], [2.01, 8.44, 32.06], [0.09, 6.65, 31.47]], "largest_force_eV_per_A": 0.024}, "notes_on_the_results": {"warnings": ["Alone, the slab of SiGe has states deep in its gap, as a face that isn't fully reconstructed does. Its bare levels, the dipole and the work may therefore be far from a real surface's, and so may the line-up where the crystals hardly bond."]}, "run_times": ["structure search with the learned potential PET-MAD and D3 (92 atoms): 147 s on 16 vCPUs (AMD EPYC).", "r²SCAN+rVV10 potentials and edges of a bulk crystal in our DFT code, 2 runs (2 to 20 atoms): 3 to 6 s each on 16 vCPUs (AMD EPYC).", "HSE06 band edges of a bulk crystal in our DFT code, 2 runs (2 to 20 atoms): 4 to 18 s each on 16 vCPUs (AMD EPYC).", "r²SCAN+rVV10 relaxation of a slab in our DFT code, 3 runs (40 to 92 atoms): 25 to 177 s each on 16 vCPUs (AMD EPYC).", "r²SCAN+rVV10 single point of a slab in our DFT code, 3 runs (40 to 92 atoms): 15 to 71 s each on 16 vCPUs (AMD EPYC)."]}